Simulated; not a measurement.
{"property": "nucleation of a metal on a surface: a small cluster, flat against heaped", "metal": "Bi", "atoms": 6, "substrate": "Si(100)-(2×1), with one H on each dimer atom", "series": ["Bi clusters on Si(100)-(2×1), with one H on each dimer atom, by the number of atoms", "Clusters of 6 atoms on Si(100)-(2×1), with one H on each dimer atom, by the metal", "Clusters of 6 Bi atoms, by the substrate"], "slab": "The slab was cut from the bulk crystal, with 7 atomic layers and an H-capped back. The lowest 2 layers and their H are held. Its cell has 80 atoms. This is the flat monohydride, whereas a wafer that was last cleaned in HF is rougher and richer in H.", "method": "Plane-wave PAW DFT, with a dipole correction, a 2×2 k-mesh shifted off Γ and 0.03 eV of Gaussian smearing, from which the energies are extrapolated to none. r²SCAN+rVV10 (cutoff 510 eV) chose the structures. PBEsol (510 eV) and rev-vdW-DF2 (510 eV) relaxed those again wherever they give a value, with no wider search. All are on r²SCAN+rVV10's lattice. HSE06+D3(BJ) (510 eV) gives single points on r²SCAN+rVV10's structures. In the DFT code each final energy had a search for lower electronic states with collinear spins, which doesn't try every magnetic order. There is no spin–orbit, zero-point or thermal term, and no vibrations were calculated. The free atom is in each method's lowest state, which needn't be the real atom's.", "search": "The learned potentials PET-MAD-S v1.6.0 and PET-OMat-S v1.0.0 (with D3) and a third one relaxed 522 random, grown and altered starts, and any that split or came within 4.3 Å of its periodic image was dropped. r²SCAN+rVV10 at 450 eV on a 1×1 k-mesh shifted off Γ began to relax 20 of their low structures, and went on with 6, of which 4 had the full settings. A potential also chose some of the relaxations' steps, but every structure here ends on DFT's own forces (at most 0.06 eV/Å, or 0.08 in the other relaxed methods).", "definitions": "A cluster is heaped if an atom sits on top of others, or stands over 1.2 Å above one and clearly further from the slab, so an upright one counts. Any other is called flat, and can be tilted, puckered or even three-dimensional. Either may be a saddle. One under which a bond of the slab has parted counts apart, as reacted. Reactions, alloying and defects weren't searched for. But for their difference, the energies are of the lower of flat and heaped, and a positive binding is a gain.", "known_errors": "This method missed our own marks against measurements. In r²SCAN+rVV10, dimers' binding on metals had a median error of 47% (0.09 eV; always guessing the measured median gives 34%), too strong in 6 of 14, with the right sign in 10 of 11 changes over 0.1 eV. Lone atoms' binding, nearly all on metals, had a median error of 26% (0.53 eV; always guessing the measured median gives 15%), too strong in 21 of 26, with the right sign in 48 of 62 changes over 0.1 eV. Whether the flat cluster of six is the lower gave the observed wetting in 50 of 59 pairs, and wrongly said 'wets' in 9 and 'does not wet' in 0, while guessing that metals alone are wetted gets 50. No nitride, silica or passivated face was among these. A search of twice the effort from another seed, on 25 random pairs of this sort, ended over 0.1 eV lower for 8 of 129 structures and as much higher for 1 (by at most 1.2 eV, or 11% of that one's binding against free atoms). It found 6 forms that the first hadn't, and missed 3. With a denser mesh (and a metal one layer thicker) or a wider sheet, the binding per atom of 12 clusters of four against free atoms moved by at most 0.09 eV (2%). Heaped less flat moved by at most 0.11 eV (10% of its mean size), but for one case whose new search missed the lowest heap, by 2.0 eV.", "doubts": ["Some of these results are doubtful; see the notes after them."], "note": "Its flat form's atoms differ in height by 1.3 Å, so that form isn't a level layer.", "energies_eV": {"heaped less flat, for the whole cluster (positive if flat is lower)": {"r²SCAN+rVV10": -1.96, "rev-vdW-DF2": -1.79, "HSE06+D3(BJ)": -2.24}, "binding per atom, against lone adatoms": {"r²SCAN+rVV10": 1.82, "PBEsol": 2.03, "rev-vdW-DF2": 2.06, "HSE06+D3(BJ)": 1.85}, "binding of the last atom, against a lone adatom": {"r²SCAN+rVV10": 2.36, "PBEsol": 2.72, "rev-vdW-DF2": 2.66}, "binding per atom, against free atoms": {"r²SCAN+rVV10": 2.08, "PBEsol": 2.47, "rev-vdW-DF2": 2.36, "HSE06+D3(BJ)": 2.32}, "binding against two clusters, of 4 and 2 atoms": {"r²SCAN+rVV10": 1.63, "PBEsol": 1.68, "rev-vdW-DF2": 1.46, "HSE06+D3(BJ)": 1.88}, "binding against two clusters, of 3 and 3 atoms": {"r²SCAN+rVV10": 2.71, "PBEsol": 2.89, "rev-vdW-DF2": 2.76}}, "agreement_on_the_sign": {"heaped less flat, for the whole cluster (positive if flat is lower)": "all 3 methods agree", "binding per atom, against lone adatoms": "all 4 methods agree"}, "changes_of_form": ["In PBEsol the flat cluster became heaped."], "reacted_over_the_lowest_intact_in_r²SCAN+rVV10_eV": 0.04, "structures_in_r²SCAN+rVV10": {"surface_cell_ang": [[10.87, 0.0], [0.0, 10.87]], "flat": {"shape": "three-dimensional", "raised_atoms": 0, "distances_between_neighbours_ang": [2.85, 2.85, 2.85, 3.1, 3.11, 3.11, 3.13], "each_atom's_nearest_in_the_slab_ang": ["H 3.48", "H 3.15", "H 3.15, H 3.28, H 3.60", "H 3.30", "H 3.34", "H 3.30"], "heights_over_the_clean_slab's_highest_atom_but_H_ang": [4.82, 4.42, 3.57, 4.68, 3.8, 3.58], "largest_move_of_a_slab_atom_but_H_ang": 0.01, "bader_charge_e": 0.13, "atoms'_Hirshfeld_moments_muB": [0.1, 0.7, -0.1, 0.7, -0.6, -0.6], "moment_of_the_cell_muB": 0.0, "highest_filled_and_lowest_empty_level_on_the_mesh_from_the_vacuum_eV": [-4.88, -3.63], "binding_within_the_cluster_lifted_off_and_frozen_eV": 9.69, "binding_of_that_frozen_cluster_to_the_slab_eV": 0.84, "distance_to_its_periodic_image_ang": 5.0, "atoms_from_its_middle_ang": ["Bi 1.27 0.00 0.67", "Bi -1.30 -3.00 0.27", "Bi -1.30 0.01 -0.57", "Bi -1.39 2.91 0.53", "Bi 1.32 2.93 -0.34", "Bi 1.41 -2.85 -0.56"], "nearest_slab_atoms_ang": ["H 0.92 0.39 -2.77", "H -1.87 -2.37 -2.76", "H 3.87 -2.58 -2.75", "H 1.13 -5.32 -2.74", "H -1.62 2.85 -2.76", "H 3.62 3.09 -2.76"]}, "heaped": {"shape": "three-dimensional", "raised_atoms": 1, "distances_between_neighbours_ang": [2.99, 3.01, 3.01, 3.01, 3.01, 3.02, 3.06, 3.06, 3.06], "each_atom's_nearest_in_the_slab_ang": ["H 2.89", "H 2.81, H 3.02", "H 3.13", "H 5.05", "H 3.13", "H 2.81, H 3.03"], "heights_over_the_clean_slab's_highest_atom_but_H_ang": [4.28, 2.28, 4.16, 6.15, 4.16, 2.28], "largest_move_of_a_slab_atom_but_H_ang": 0.1, "bader_charge_e": 0.18, "atoms'_Hirshfeld_moments_muB": [0.0, 0.0, 0.0, 0.0, 0.0, 0.0], "moment_of_the_cell_muB": 0.0, "highest_filled_and_lowest_empty_level_on_the_mesh_from_the_vacuum_eV": [-4.98, -3.5], "binding_within_the_cluster_lifted_off_and_frozen_eV": 11.56, "binding_of_that_frozen_cluster_to_the_slab_eV": 0.93, "distance_to_its_periodic_image_ang": 7.2, "atoms_from_its_middle_ang": ["Bi -1.64 1.65 0.39", "Bi 0.61 1.53 -1.60", "Bi 2.31 -0.20 0.27", "Bi 0.06 -0.06 2.27", "Bi 0.19 -2.31 0.27", "Bi -1.53 -0.60 -1.60"], "nearest_slab_atoms_ang": ["H -2.03 2.03 -2.44", "H 1.29 -1.29 -2.48", "H -4.64 -0.86 -2.48", "H 0.86 4.65 -2.48", "H 3.83 1.62 -2.48", "H -1.62 -3.83 -2.48"]}, "reacted": {"shape": "three-dimensional", "distances_between_neighbours_ang": [2.97, 3.01, 3.01, 3.02, 3.02, 3.02, 3.02, 3.03], "each_atom's_nearest_in_the_slab_ang": ["H 5.18", "H 2.99", "H 2.91, H 3.01, H 3.03", "H 3.14", "H 2.99", "H 1.80, Si 2.69"], "heights_over_the_clean_slab's_highest_atom_but_H_ang": [6.18, 3.9, 1.93, 4.48, 3.93, 2.65], "slab_bonds_parted": {"H–Si": 1}, "largest_move_of_a_slab_atom_but_H_ang": 0.06, "bader_charge_e": 0.48, "atoms'_Hirshfeld_moments_muB": [0.0, 0.0, 0.0, 0.0, 0.0, 0.0], "moment_of_the_cell_muB": 0.0, "highest_filled_and_lowest_empty_level_on_the_mesh_from_the_vacuum_eV": [-4.95, -3.32], "distance_to_its_periodic_image_ang": 5.0, "atoms_from_its_middle_ang": ["Bi -0.02 0.31 2.33", "Bi -1.98 0.63 0.05", "Bi -0.03 -0.58 -1.91", "Bi 0.11 2.74 0.64", "Bi 1.98 0.43 0.09", "Bi -0.06 -3.51 -1.19"], "nearest_slab_atoms_ang": ["H 1.72 -3.44 -0.92", "Si 0.48 -3.98 -3.79", "H -0.14 2.27 -2.46", "H -3.01 -0.64 -2.45", "H 2.92 -0.89 -2.43"]}}, "states_in_HSE06+D3(BJ)": {"flat": {"moment_of_the_cell_muB": 0.0, "highest_filled_and_lowest_empty_level_on_the_mesh_from_the_vacuum_eV": [-4.97, -3.49]}, "heaped": {"moment_of_the_cell_muB": 0.0, "highest_filled_and_lowest_empty_level_on_the_mesh_from_the_vacuum_eV": [-5.15, -3.32]}, "clean slab": {"band_edges_from_the_vacuum_on_a_2x2_mesh_through_Gamma_eV": [-5.43, -3.59]}, "D3's_part_of_heaped_less_flat_which_can_jump_with_coordination_eV": -0.28}, "lone_adatom": {"binding_against_the_free_atom_eV": {"r²SCAN+rVV10": 0.26, "PBEsol": 0.43, "rev-vdW-DF2": 0.3, "HSE06+D3(BJ)": 0.46}, "in_r²SCAN+rVV10": {"each_atom's_nearest_in_the_slab_ang": ["H 3.09, H 3.09, H 3.09, H 3.09"], "heights_over_the_clean_slab's_highest_atom_but_H_ang": [2.41], "largest_move_of_a_slab_atom_but_H_ang": 0.03, "bader_charge_e": 0.08, "atoms'_Hirshfeld_moments_muB": [2.5], "moment_of_the_cell_muB": 3.0, "highest_filled_and_lowest_empty_level_on_the_mesh_from_the_vacuum_eV": [-5.19, -3.57]}}, "free_atom's_unpaired_electrons": {"r²SCAN+rVV10": 3.0, "PBEsol": 3.0, "rev-vdW-DF2": 3.0, "HSE06+D3(BJ)": 3.0}, "clean_slab_in_r²SCAN+rVV10": {"band_edges_from_the_vacuum_on_a_2x2_mesh_through_Gamma_eV": [-5.19, -3.77]}, "other_runs": "Those of the lone adatom, the clean slab and the other references are in this pair's record of two atoms, and each smaller cluster's in its own.", "notes_on_the_results": {"doubts": ["With 1 and 3 Bi a reacted structure lies lower in r²SCAN+rVV10, so the intact ones that the energies use are only metastable."]}, "run_times": ["relaxations with a learned potential, and not DFT, 5 runs (86 atoms): 1 to 41 s each on one shared H100.", "search for a cluster's structures on the learned potential PET-MAD-S v1.6.0 (86 atoms): 481 s on 8 vCPUs (Intel Xeon).", "search for a cluster's structures on the learned potential PET-OMat-S v1.0.0 (86 atoms): 405 s on 8 vCPUs (AMD EPYC).", "r²SCAN+rVV10 points of a first look at a cluster, in the DFT code, 10 runs (86 atoms): 50 to 486 s each on 8 vCPUs (AMD EPYC, AMD EPYC 9755, Intel Xeon).", "r²SCAN+rVV10 points of a first look at a cluster (first steps chosen on PET-OMat-S v1.0.0, corrected to them), in the DFT code, 4 runs (86 atoms): 69 to 183 s each on 8 vCPUs (AMD EPYC, AMD EPYC 9755).", "r²SCAN+rVV10 points of a first look at a cluster (first steps chosen on PET-MAD-S v1.6.0, corrected to them), in the DFT code, 6 runs (86 atoms): 83 to 167 s each on 8 vCPUs (AMD EPYC, AMD EPYC 9755, Intel Xeon).", "r²SCAN+rVV10 points that relax a cluster, in the DFT code, 2 runs (86 atoms): 29 to 75 s each on 8 vCPUs (AMD EPYC, AMD EPYC 9755).", "r²SCAN+rVV10 points that relax a cluster (first steps chosen on PET-OMat-S v1.0.0, corrected to them), in the DFT code, 2 runs (86 atoms): 44 to 61 s each on 8 vCPUs (Intel Xeon).", "r²SCAN+rVV10 points that relax a cluster (first steps chosen on PET-MAD-S v1.6.0, corrected to them), in the DFT code (86 atoms): 543 s on 8 vCPUs (Intel Xeon).", "r²SCAN+rVV10 points that relax a cluster, with the search for lower states, in the DFT code (86 atoms): 662 s on 16 vCPUs (Intel Xeon Platinum 8488C).", "r²SCAN+rVV10 points that relax a cluster, with the search for lower states (first steps chosen on PET-OMat-S v1.0.0, corrected to them), in the DFT code, 2 runs (86 atoms): 172 to 215 s each on 16 vCPUs (AMD EPYC, Intel Xeon 6975P-C).", "r²SCAN+rVV10 points that relax a cluster, with the search for lower states (first steps chosen on PET-MAD-S v1.6.0, corrected to them), in the DFT code (86 atoms): 262 s on 16 vCPUs (Intel Xeon).", "PBEsol points that relax a cluster, with the search for lower states, in the DFT code (86 atoms): 576 s on 16 vCPUs (Intel Xeon).", "rev-vdW-DF2 points that relax a cluster, with the search for lower states, in the DFT code (86 atoms): 127 s on 16 vCPUs (AMD EPYC).", "HSE06+D3(BJ) single point of a cluster on its slab, with the search for lower states, in the DFT code, 2 runs (86 atoms): 37 to 67 s each on one H100.", "r²SCAN+rVV10 single points of a cluster lifted off its slab, with the search for lower states, in the DFT code, 2 runs (6 atoms): 125 to 173 s each on 8 vCPUs (AMD EPYC 9755).", "PBEsol points that relax a cluster, with the search for lower states (first steps chosen on PET-OMat-S v1.0.0, corrected to them), in the DFT code (86 atoms): 99 s on 16 vCPUs (AMD EPYC 9755).", "rev-vdW-DF2 points that relax a cluster, with the search for lower states (first steps chosen on PET-OMat-S v1.0.0, corrected to them), in the DFT code (86 atoms): 186 s on 16 vCPUs (Intel Xeon)."]}